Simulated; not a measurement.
{"material": "Ni2Si", "structure_type": "δ phase", "space_group": "Pnma (62)", "method": "Plane-wave PAW DFT, on a perfect, fully ordered crystal. r²SCAN, PBEsol and RPBE each relaxed it at 0 K within its space group, and searched its primitive cell for a lower electronic or magnetic state. Each keeps its own lattice. The main method is r²SCAN, whose lattice and moments any further method takes, with no such search. Spin–orbit coupling is left out unless it's named. The values are thermal means at 295 K over the interpolated bands' Fermi surface, of both spins. ρλ is the resistivity times the mean free path if every state has the same path, and at equal specularity and reflection a lower one usually means that walls and grain boundaries cost less. Its mean is that of the mean conductivity. The ballistic conductance is per area of the named plane. Sheets are counted in the double-zone scheme where the space group sticks bands together. A separate HSE06 run did search for a lower state, and the doubts give its result. These values have no lab check of their own.", "conventional_cell_by_method": {"r²SCAN": {"a_A": 4.9316, "b_A": 3.6976, "c_A": 7.0088}, "PBEsol": {"a_A": 4.9138, "b_A": 3.6998, "c_A": 7.0074}, "RPBE": {"a_A": 5.068, "b_A": 3.7582, "c_A": 7.125}}, "primitive_cell_in_r²SCAN": {"vectors_A": [[4.9316, 0.0, 0.0], [0.0, 3.6976, 0.0], [0.0, 0.0, 7.0088]], "fractional_sites": [["Si", 0.7902, 0.25, 0.1144], ["Si", 0.2098, 0.75, 0.8856], ["Si", 0.2902, 0.25, 0.3856], ["Si", 0.7098, 0.75, 0.6144], ["Ni", 0.9576, 0.25, 0.794], ["Ni", 0.0424, 0.75, 0.206], ["Ni", 0.4576, 0.25, 0.706], ["Ni", 0.5424, 0.75, 0.294], ["Ni", 0.8293, 0.25, 0.4401], ["Ni", 0.1707, 0.75, 0.5599], ["Ni", 0.3293, 0.25, 0.0599], ["Ni", 0.6707, 0.75, 0.9401]]}, "by_method": {"r²SCAN": {"rho_lambda_1e-16_ohm_m2": {"along a": 10.6, "along b": 11.5, "along c": 12.4, "mean": 11.5}, "ballistic_conductance_1e15_S_m2": {"(001)": 0.601, "(100)": 0.677, "(010)": 0.643, "(110)": 0.671, "(101)": 0.675, "(011)": 0.636, "(111)": 0.664, "mean over all planes": 0.654}, "area_of_both_spins_per_A2": 26.6, "mean_speed_1e5_m_s": 4.57, "states_per_eV_and_atom": 0.501}, "PBEsol": {"rho_lambda_1e-16_ohm_m2": {"along a": 10.6, "along b": 11.1, "along c": 12.4, "mean": 11.3}, "ballistic_conductance_1e15_S_m2": {"(001)": 0.613, "(100)": 0.686, "(010)": 0.663, "(110)": 0.685, "(101)": 0.679, "(011)": 0.654, "(111)": 0.677, "mean over all planes": 0.664}, "area_of_both_spins_per_A2": 27.1, "mean_speed_1e5_m_s": 4.34, "states_per_eV_and_atom": 0.529}, "RPBE": {"rho_lambda_1e-16_ohm_m2": {"along a": 11.1, "along b": 12.2, "along c": 12.9, "mean": 12.0}, "ballistic_conductance_1e15_S_m2": {"(001)": 0.577, "(100)": 0.647, "(010)": 0.607, "(110)": 0.637, "(101)": 0.645, "(011)": 0.604, "(111)": 0.633, "mean over all planes": 0.624}, "area_of_both_spins_per_A2": 25.4, "mean_speed_1e5_m_s": 4.24, "states_per_eV_and_atom": 0.559}, "r²SCAN with spin–orbit coupling": {"rho_lambda_1e-16_ohm_m2": {"along a": 10.8, "along b": 11.5, "along c": 12.6, "mean": 11.6}, "ballistic_conductance_1e15_S_m2": {"(001)": 0.593, "(100)": 0.67, "(010)": 0.637, "(110)": 0.667, "(101)": 0.667, "(011)": 0.631, "(111)": 0.66, "mean over all planes": 0.648}, "area_of_both_spins_per_A2": 26.4, "mean_speed_1e5_m_s": 4.54, "states_per_eV_and_atom": 0.5}, "LAK": {"rho_lambda_1e-16_ohm_m2": {"along a": 10.8, "along b": 11.8, "along c": 12.5, "mean": 11.7}, "ballistic_conductance_1e15_S_m2": {"(001)": 0.592, "(100)": 0.663, "(010)": 0.624, "(110)": 0.658, "(101)": 0.667, "(011)": 0.621, "(111)": 0.651, "mean over all planes": 0.642}, "area_of_both_spins_per_A2": 26.2, "mean_speed_1e5_m_s": 4.54, "states_per_eV_and_atom": 0.495}, "TASK": {"rho_lambda_1e-16_ohm_m2": {"along a": 10.5, "along b": 11.2, "along c": 12.4, "mean": 11.3}, "ballistic_conductance_1e15_S_m2": {"(001)": 0.608, "(100)": 0.687, "(010)": 0.657, "(110)": 0.682, "(101)": 0.68, "(011)": 0.648, "(111)": 0.674, "mean over all planes": 0.662}, "area_of_both_spins_per_A2": 27.0, "mean_speed_1e5_m_s": 4.83, "states_per_eV_and_atom": 0.476}, "HSE06": {"rho_lambda_1e-16_ohm_m2": {"along a": 10.9, "along b": 12.3, "along c": 12.8, "mean": 11.9}, "ballistic_conductance_1e15_S_m2": {"(001)": 0.574, "(100)": 0.653, "(010)": 0.601, "(110)": 0.645, "(101)": 0.658, "(011)": 0.597, "(111)": 0.637, "mean over all planes": 0.628}, "area_of_both_spins_per_A2": 25.6, "mean_speed_1e5_m_s": 6.53, "states_per_eV_and_atom": 0.346}}, "mean_rho_lambda": {"range_across_methods_as_percent_of_their_mean": 6.3, "over_copper's_in_the_same_functional": {"r²SCAN": 1.75, "PBEsol": 1.73, "RPBE": 1.74, "r²SCAN with spin–orbit coupling": 1.76, "LAK": 1.77, "TASK": 1.72, "HSE06": 1.81}}, "sheets_in_r²SCAN_at_0_K_with_at_least_1_percent_of_the_area": [{"copies": 1, "form": "open", "percent_of_the_area": 63.0, "mean_speed_1e5_m_s": 3.79}, {"copies": 1, "form": "open", "percent_of_the_area": 36.0, "mean_speed_1e5_m_s": 5.76}, {"copies": 2, "form": "closed, around holes", "percent_of_the_area": 1.2, "mean_speed_1e5_m_s": 4.02}], "percent_of_the_projected_states_within_0.1_eV_of_the_Fermi_level_in_r²SCAN": {"Si s": 2, "Si p": 21, "Ni s": 4, "Ni p": 3, "Ni d": 71}, "notes_on_the_results": {"doubts": ["In HSE06 the program warned of a possible lower state, with a gap or unpaired spins, though true metals can get that warning too. A search of the primitive cell found none."]}, "run_times": ["r²SCAN relaxation of the crystal, with a search for lower electronic states, in the DFT code (12 atoms): 155 s on 16 vCPUs (AMD EPYC).", "PBEsol relaxation of the crystal, with a search for lower electronic states, in the DFT code (12 atoms): 88 s on 32 vCPUs (AMD EPYC).", "RPBE relaxation of the crystal, with a search for lower electronic states, in the DFT code (12 atoms): 70 s on 32 vCPUs (AMD EPYC).", "r²SCAN Fermi surface, in the DFT code (12 atoms): 43 s on 16 vCPUs (AMD EPYC).", "PBEsol Fermi surface, in the DFT code (12 atoms): 23 s on 16 vCPUs (AMD EPYC).", "RPBE Fermi surface, in the DFT code (12 atoms): 19 s on 16 vCPUs (AMD EPYC).", "r²SCAN with spin–orbit coupling Fermi surface, in the DFT code (12 atoms): 78 s on 16 vCPUs (AMD EPYC).", "LAK Fermi surface, in the DFT code (12 atoms): 36 s on 16 vCPUs (AMD EPYC).", "TASK Fermi surface, in the DFT code (12 atoms): 34 s on 16 vCPUs (AMD EPYC).", "HSE06 Fermi surface, in the DFT code (12 atoms): 114 s on 16 vCPUs (AMD EPYC).", "HSE06 Fermi surface after a search for lower electronic states, in the DFT code (12 atoms): 659 s on 16 vCPUs (AMD EPYC)."]}